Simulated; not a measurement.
{"material": "amorphous Sb₂₅Si₁₁Ge₈Te₅₆", "family": "chalcogenide glasses", "design": {"Ge": 8, "As": 0, "Sb": 25, "Si": 11, "Ga": 0, "chalcogens": {"Te": 100}}, "nominal_atomic_percent": {"Sb": 25, "Si": 11, "Ge": 8, "Te": 56.0}, "method": "One small cell of this glass, which a learned potential quenched from the melt. r²SCAN-D3 in the DFT code relaxed the atoms without spin, in a cell whose volume the potential had set, and HSE06 was run on the result. A gap lies between a cell's highest filled and lowest empty levels at Γ. The gap without tail states leaves about four orbitals per hundred atoms out of each band. The formation energy is from the elements' crystals, with no correction. The quench is many orders of magnitude faster than any real melt's, and the glass has no hydrogen or pores, so a deposited film may be denser or lighter. This composition may crystallise or unmix when it is really melted. In tests r²SCAN-D3 lowered the potential's resting cells by 20 to 75 meV/atom, so the potential's structures are approximate.", "check_against_measurements": "None of these values has been checked against measurements.", "atoms_in_the_cell": {"Ge": 6, "Sb": 20, "Si": 9, "Te": 45}, "shows_crystalline_order": false, "formation_energy_ev_per_atom": 0.014, "r2scan_gap_ev": 0.337, "r2scan_gap_without_tail_states_ev": 1.069, "hse06_gap_ev": 0.466, "hse06_gap_without_tail_states_ev": 1.372, "relaxation": {"converged": true, "steps": 14, "energy_change_ev": -1.625, "largest_force_left_ev_per_angstrom": 0.037}, "structure_from_the_learned_potential": {"cubic_cell_side_angstrom": 14.046, "positions_angstrom": {"Ge": [[8.076, 7.761, 0.281], [8.515, 7.985, 4.41], [3.459, 12.811, 10.345], [10.097, 5.225, 2.364], [13.741, 5.931, 13.902], [10.227, 4.394, 8.153]], "Sb": [[13.972, 1.292, 6.706], [11.173, 6.839, 11.244], [2.317, 3.263, 12.259], [12.322, 1.259, 13.031], [5.539, 4.798, 0.218], [10.26, 8.197, 6.488], [5.091, 2.969, 9.512], [12.139, 1.687, 10.138], [0.884, 13.88, 10.246], [13.694, 6.97, 3.696], [12.576, 0.447, 2.835], [10.896, 13.426, 8.84], [0.652, 11.328, 5.047], [2.548, 9.682, 12.397], [10.046, 2.135, 2.782], [2.55, 0.991, 3.596], [8.522, 11.72, 13.973], [12.799, 7.494, 8.852], [8.645, 1.039, 8.054], [1.393, 5.943, 5.859]], "Si": [[7.776, 11.519, 5.574], [1.938, 9.332, 8.303], [5.372, 5.47, 5.84], [4.786, 8.285, 12.687], [2.723, 8.095, 6.477], [6.649, 13.924, 3.87], [8.416, 9.459, 12.646], [11.694, 12.803, 12.621], [6.638, 1.228, 1.044]], "Te": [[3.891, 12.082, 12.825], [12.35, 4.213, 1.243], [1.126, 0.7, 12.958], [9.382, 2.9, 10.207], [5.486, 2.203, 13.089], [8.339, 5.299, 13.58], [5.595, 0.187, 9.714], [6.671, 9.761, 4.146], [5.596, 8.328, 1.045], [4.551, 5.908, 11.841], [11.22, 11.641, 0.757], [0.127, 2.545, 4.114], [7.344, 5.671, 4.206], [9.462, 12.898, 11.371], [13.972, 10.767, 7.862], [1.512, 9.55, 0.938], [5.712, 3.116, 6.739], [12.259, 13.384, 5.49], [6.428, 9.412, 11.11], [12.613, 8.147, 13.255], [8.979, 10.669, 7.57], [2.37, 13.975, 6.256], [1.236, 12.876, 2.348], [9.077, 1.336, 0.251], [10.188, 9.463, 10.857], [2.968, 9.614, 4.517], [2.427, 3.729, 1.136], [2.32, 2.723, 9.247], [6.472, 2.38, 3.341], [9.924, 8.164, 2.14], [12.627, 9.55, 4.135], [1.401, 7.436, 9.911], [13.887, 4.529, 11.705], [12.847, 4.77, 8.125], [9.991, 2.666, 6.201], [11.464, 5.627, 4.805], [1.968, 6.658, 0.968], [5.594, 13.046, 1.741], [5.736, 13.022, 6.03], [3.973, 10.741, 8.755], [9.057, 13.133, 4.055], [5.011, 7.394, 7.418], [3.504, 5.255, 4.15], [8.672, 6.503, 8.105], [13.495, 11.567, 11.338]]}}, "structure_relaxed_by_dft": {"cubic_cell_side_angstrom": 14.046, "positions_angstrom": {"Ge": [[8.109, 7.669, 0.145], [8.522, 7.971, 4.395], [3.406, 12.825, 10.204], [10.132, 5.207, 2.446], [13.826, 6.066, 13.996], [10.278, 4.444, 8.188]], "Sb": [[13.708, 1.131, 6.712], [11.137, 6.901, 11.449], [2.239, 3.244, 12.45], [12.435, 1.223, 13.047], [5.428, 4.881, 0.179], [10.505, 8.255, 6.249], [4.827, 2.871, 9.455], [12.341, 1.755, 10.19], [0.939, 13.975, 9.958], [13.718, 6.555, 3.781], [12.253, 0.786, 2.786], [11.36, 13.36, 8.999], [0.588, 11.427, 4.901], [2.551, 9.72, 12.32], [9.713, 2.314, 3.087], [2.357, 1.138, 3.486], [8.721, 11.686, 0.172], [12.633, 7.49, 9.013], [8.975, 0.836, 8.441], [1.486, 5.953, 5.997]], "Si": [[7.768, 11.519, 5.479], [1.791, 9.361, 8.232], [5.419, 5.484, 5.945], [4.826, 8.377, 12.548], [2.717, 8.197, 6.434], [6.516, 13.803, 3.664], [8.51, 9.506, 12.679], [11.892, 12.765, 12.607], [6.497, 1.218, 0.97]], "Te": [[3.824, 12.207, 12.672], [12.184, 4.361, 1.035], [1.143, 0.57, 12.809], [9.616, 2.918, 10.345], [5.453, 2.254, 12.992], [8.254, 5.101, 13.74], [5.555, 0.142, 9.602], [6.555, 9.626, 4.362], [5.677, 8.371, 0.894], [4.535, 5.933, 11.767], [11.494, 11.602, 0.769], [13.916, 2.635, 4.179], [7.469, 5.575, 4.391], [9.575, 12.821, 11.506], [13.826, 10.652, 7.579], [1.948, 9.518, 1.029], [6.051, 3.203, 6.918], [11.916, 13.458, 5.39], [6.592, 9.414, 11.061], [12.684, 8.269, 13.371], [9.108, 10.762, 7.4], [2.07, 13.784, 6.247], [1.315, 13.119, 2.057], [9.012, 1.366, 0.511], [10.338, 9.557, 10.942], [2.951, 9.823, 4.541], [2.066, 3.482, 1.232], [2.088, 2.719, 9.082], [6.099, 2.228, 3.29], [9.837, 8.142, 2.072], [12.779, 9.185, 3.883], [1.253, 7.492, 9.884], [0.033, 4.8, 11.733], [12.86, 4.786, 8.291], [10.161, 2.497, 6.449], [11.304, 5.516, 4.955], [2.044, 6.661, 1.142], [5.54, 12.951, 1.487], [5.804, 13.081, 5.94], [3.865, 10.691, 8.759], [8.924, 12.993, 3.696], [4.903, 7.351, 7.546], [3.613, 5.37, 4.21], [8.978, 6.665, 8.251], [13.61, 11.553, 11.223]]}}, "run_times": ["a learned potential's quench at 0.5 K/ps in LAMMPS, 4 melts to a run, 4 runs (400 atoms): 4,784 to 4,822 s each on 4 vCPUs (AMD EPYC).", "a learned potential's quench of 6 small cells in LAMMPS (80 atoms): 202 s on 4 vCPUs (AMD EPYC).", "r²SCAN-D3 relaxation, 6 runs (79 to 81 atoms): 85 to 536 s each on 16 vCPUs (AMD EPYC, Intel Xeon).", "r²SCAN-D3 single point, 6 runs (79 to 81 atoms): 8 to 17 s each on 16 vCPUs (AMD EPYC, Intel Xeon).", "HSE06 single point, 6 runs (79 to 81 atoms): 33 to 81 s each on 16 vCPUs (AMD EPYC, Intel Xeon)."]}